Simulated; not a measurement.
{"formula": "Fr4Sb2Se5", "space_group": "Cm", "property": "orbital make-up of the electronic states", "method": {"name": "r²SCAN+rVV10, with Löwdin's projections of the states", "program": "our DFT code", "known_error": "In our tests on 61 crystals, our DFT code and VASP agreed within 0.05 eV on a centre and 1 point on a share nine times in ten, but another choice of orbitals often changes a share by 10 to 60% of itself, and typically moves a centre by 0.1 eV, or by 0.3 for an early metal's d and 0.7 for a metal's p."}, "notes": ["Our DFT code projects the states on free atoms' orbitals, made orthogonal by Löwdin's method, and our own script averages over energy, so counts and shares are approximate.", "A shell's centre is the mean energy of the middle 80% of its filled states, over all its element's atoms, and its marks are the means around their 10% and 90% points. Its count includes its share of the bonds, so a formally empty shell has one too.", "Energies are from the valence-band top, and states are counted down to −17 eV. A shell may have gaps between its marks, so its centre is a mean and needn't be a level. Weight in a distant band can pull a mark far out, and the centre too.", "The shares of the highest filled and the lowest empty state are means over any states that are degenerate with them. Those within 0.3 eV can differ, since a flatter band nearby can outweigh that state.", "The rest of the states lies in shells that aren't named, such as most elements' outer s, or in no orbital, as between the atoms. Most metals' empty p shells aren't projected on, so their neighbours' counts and shares take in part of that weight.", "These states are calculated without spin–orbit coupling, which would split Sb 5p and Se 4p.", "The remaining notes are on the crystal's structure and ground state.", "Nearly all the compounds of Fr from which the hull is built are copies of like elements' compounds, so a missing competing phase is likelier than usual.", "The gap in r²SCAN+rVV10 is typically 20 to 30% too narrow, by our tests.", "With spin–orbit coupling a gap in r²SCAN+rVV10 is usually too narrow, so it needn't be nearer the real one than the gap without."], "structure": {"cell": {"a": 11.81, "b": 8.536, "c": 10.114, "beta": 106.37}, "sites": [["Fr", "2a", 0, 0, 0], ["Fr", "2a", 0.1127, 0, 0.5798], ["Fr", "2a", 0.3518, 0, 0.3437], ["Fr", "2a", 0.676, 0, 0.6293], ["Sb", "2a", 0.4435, 0, 0.8712], ["Sb", "2a", 0.7135, 0, 0.2505], ["Se", "2a", 0.6756, 0, 0.9819], ["Se", "4b", 0.0933, 0.2689, 0.2901], ["Se", "4b", 0.4209, 0.2231, 0.7006]], "relaxed_in": "r²SCAN+rVV10", "starting_structure": "a guess, made by putting other elements into another crystal's structure, with its cell estimated from like compounds, by learned potentials and a fit to DFT's volumes"}, "values": {"filled_shells": {"Sb 5s": {"electrons_per_atom": 1.7, "centre_eV": -8.51, "lower_mark_eV": -12.9, "upper_mark_eV": -3.1}, "Sb 5p": {"electrons_per_atom": 2.7, "centre_eV": null, "lower_mark_eV": null, "upper_mark_eV": -1.2}, "Se 4p": {"electrons_per_atom": 4.9, "centre_eV": -1.26, "lower_mark_eV": -4.1, "upper_mark_eV": -0.2}}, "shares_within_0.3_eV_of_the_valence_band_top_percent": {"Se 4p": 87, "Sb 5p": 5, "Sb 5s": 3, "the rest": 5}, "shares_within_0.3_eV_of_the_conduction_band_bottom_percent": {"Sb 5p": 40, "Se 4p": 29, "Sb 5s": 5, "the rest": 25}, "shares_of_the_highest_filled_state_percent": {"Se 4p": 81, "Sb 5p": 9, "Sb 5s": 6, "the rest": 4}, "shares_of_the_lowest_empty_state_percent": {"Sb 5p": 41, "Se 4p": 26, "Sb 5s": 6, "the rest": 27}}, "ground_state": {"method": "r²SCAN+rVV10", "program": "our DFT code", "energy_above_hull_meV_per_atom": 33, "magnetic_order": "none"}, "notes_on_the_results": {"notes": ["Part of Sb 5p lies far down, among the s bands, which pull its lower mark down to −9.9 eV, and can pull its centre too, which comes out at −3.12 eV, so neither is given as a value."]}, "run_times": {"this_property": ["Our DFT code, r²SCAN+rVV10 single point with density of states (11 atoms, 48 k-points, 384-point k-mesh for the density of states): 2.5 min on 16 vCPUs (Intel Xeon)."]}}